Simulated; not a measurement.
{"property": "nucleation of a metal on a surface: a small cluster, flat against heaped", "metal": "In", "atoms": 6, "substrate": "monolayer 1T-PtSe₂", "series": ["In clusters on monolayer 1T-PtSe₂, by the number of atoms", "Clusters of 6 atoms on monolayer 1T-PtSe₂, by the metal", "Clusters of 6 In atoms, by the substrate"], "slab": "It's one free-standing layer. Its cell has 48 atoms.", "method": "Plane-wave PAW DFT in our DFT code, with a dipole correction, a 2×2 k-mesh and 0.03 eV of Gaussian smearing, from which the energies are extrapolated to none. r²SCAN+rVV10 (cutoff 570 eV) chose the structures. PBEsol (420 eV) and rev-vdW-DF2 (420 eV) relaxed those again wherever they give a value, with no wider search. Each of these has its own lattice constant. HSE06+D3(BJ) (420 eV) gives single points on r²SCAN+rVV10's structures. In our DFT code each final energy had a search for lower electronic states with collinear spins, which doesn't try every magnetic order. There is no spin–orbit, zero-point or thermal term, and no vibrations were calculated. The free atom is in each method's lowest state, which needn't be the real atom's.", "search": "The learned potentials PET-MAD-S v1.6.0 and PET-OMat-S v1.0.0 (with D3) and a third one relaxed 510 random, grown and altered starts, and any that split or came within 4.3 Å of its periodic image was dropped. r²SCAN+rVV10 at 450 eV on a 1×1 k-mesh shifted off Γ began to relax 21 of their low structures, and went on with 8, of which 4 had the full settings. A potential also chose some of the relaxations' steps, but every structure here ends on DFT's own forces (at most 0.06 eV/Å, or 0.08 in the other relaxed methods).", "definitions": "A cluster is heaped if an atom sits on top of others, or stands over 1.2 Å above one and clearly further from the slab, so an upright one counts. Any other is called flat, and can be tilted, puckered or even three-dimensional. Either may be a saddle. One under which a bond of the slab has parted counts apart, as reacted. Reactions, alloying and defects weren't searched for. But for their difference, the energies are of the lower of flat and heaped, and a positive binding is a gain.", "known_errors": "This method missed our own marks against measurements. In r²SCAN+rVV10, dimers' binding on metals had a median error of 47% (0.09 eV; always guessing the measured median gives 34%), too strong in 6 of 14, with the right sign in 10 of 11 changes over 0.1 eV. Lone atoms' binding, nearly all on metals, had a median error of 26% (0.53 eV; always guessing the measured median gives 15%), too strong in 21 of 26, with the right sign in 48 of 62 changes over 0.1 eV. Whether the flat cluster of six is the lower gave the observed wetting in 50 of 59 pairs, and wrongly said 'wets' in 9 and 'does not wet' in 0, while guessing that metals alone are wetted gets 50. No nitride, silica or passivated face was among these. A search of twice the effort from another seed, on 25 random pairs of this sort, ended over 0.1 eV lower for 8 of 129 structures and as much higher for 1 (by at most 1.2 eV, or 11% of that one's binding against free atoms). It found 6 forms that the first hadn't, and missed 3. With a denser mesh (and a metal one layer thicker) or a wider sheet, the binding per atom of 12 clusters of four against free atoms moved by at most 0.09 eV (2%). Heaped less flat moved by at most 0.11 eV (10% of its mean size), but for one case whose new search missed the lowest heap, by 2.0 eV.", "doubts": ["Some of these results are doubtful; see the notes after them."], "energies_eV": {"heaped less flat, for the whole cluster (positive if flat is lower)": {"r²SCAN+rVV10": 0.44, "PBEsol": 0.3, "rev-vdW-DF2": 0.29, "HSE06+D3(BJ)": 0.58}, "binding per atom, against lone adatoms": {"r²SCAN+rVV10": 0.23, "PBEsol": 0.21, "rev-vdW-DF2": 0.11, "HSE06+D3(BJ)": 0.3}, "binding of the last atom, against a lone adatom": {"r²SCAN+rVV10": 0.48, "PBEsol": 0.37, "rev-vdW-DF2": 0.18}, "binding per atom, against free atoms": {"r²SCAN+rVV10": 2.05, "PBEsol": 2.11, "rev-vdW-DF2": 1.93, "HSE06+D3(BJ)": 2.13}, "binding against two clusters, of 4 and 2 atoms": {"r²SCAN+rVV10": 0.68, "PBEsol": 0.61, "rev-vdW-DF2": 0.4, "HSE06+D3(BJ)": 0.85}, "binding against two clusters, of 3 and 3 atoms": {"r²SCAN+rVV10": 0.87, "PBEsol": 0.65, "rev-vdW-DF2": 0.47}}, "agreement_on_the_sign": {"heaped less flat, for the whole cluster (positive if flat is lower)": "all 4 methods agree", "binding per atom, against lone adatoms": "all 4 methods agree"}, "structures_in_r²SCAN+rVV10": {"surface_cell_ang": [[14.74, 0.0], [7.37, 12.76]], "flat": {"shape": "planar", "raised_atoms": 0, "distances_between_neighbours_ang": [2.91, 2.94, 3.02, 3.02, 3.08, 3.08, 3.35, 3.36], "each_atom's_nearest_in_the_slab_ang": ["Se 2.84, Se 3.18", "Se 2.91, Se 3.14", "Se 2.84, Se 3.17", "Se 2.87", "Se 2.91, Se 3.13", "Se 2.87"], "heights_over_the_clean_slab's_highest_atom_but_H_ang": [2.42, 2.38, 2.42, 2.84, 2.38, 2.85], "largest_move_of_a_slab_atom_but_H_ang": 0.18, "bader_charge_e": 1.5, "atoms'_Hirshfeld_moments_muB": [0.1, 0.0, 0.1, 0.0, 0.0, 0.0], "moment_of_the_cell_muB": 1.0, "work_function_eV": 3.97, "binding_within_the_cluster_lifted_off_and_frozen_eV": 8.47, "binding_of_that_frozen_cluster_to_the_slab_eV": 3.81, "distance_to_its_periodic_image_ang": 6.8, "atoms_from_its_middle_ang": ["In -0.74 2.11 -0.13", "In 2.17 0.44 -0.17", "In -2.20 -0.41 -0.13", "In 2.01 3.42 0.29", "In 0.70 -2.10 -0.17", "In -1.95 -3.46 0.30"], "nearest_slab_atoms_ang": ["Se -1.81 3.18 -2.53", "Se -3.66 -0.03 -2.53", "Se 1.91 3.17 -2.56", "Se -1.80 -3.25 -2.55", "Se 1.88 -3.21 -2.59", "Se 3.71 -0.03 -2.59", "Se -0.01 -0.01 -2.39"]}, "heaped": {"shape": "three-dimensional", "raised_atoms": 1, "distances_between_neighbours_ang": [2.94, 3.0, 3.01, 3.06, 3.08, 3.08, 3.19, 3.49, 3.72], "each_atom's_nearest_in_the_slab_ang": ["Se 3.07, Se 3.08, Se 3.30", "Se 2.96, Se 3.00, Se 3.35", "Se 2.80", "Se 2.97, Se 3.06", "Se 2.91", "Se 4.86"], "heights_over_the_clean_slab's_highest_atom_but_H_ang": [2.35, 2.28, 2.68, 2.35, 2.59, 4.58], "largest_move_of_a_slab_atom_but_H_ang": 0.08, "bader_charge_e": 1.41, "atoms'_Hirshfeld_moments_muB": [0.0, 0.0, 0.0, 0.0, 0.0, 0.0], "moment_of_the_cell_muB": 0.0, "work_function_eV": 4.05, "binding_within_the_cluster_lifted_off_and_frozen_eV": 8.41, "binding_of_that_frozen_cluster_to_the_slab_eV": 3.42, "distance_to_its_periodic_image_ang": 8.2, "atoms_from_its_middle_ang": ["In 2.67 -0.81 -0.46", "In 1.34 2.42 -0.52", "In -1.15 0.65 -0.13", "In -3.91 -0.66 -0.45", "In -0.19 -2.20 -0.21", "In 1.24 0.60 1.78"], "nearest_slab_atoms_ang": ["Se -0.77 1.24 -2.84", "Se 1.05 -1.90 -2.83", "Se 2.86 1.21 -2.77", "Se -2.63 -1.95 -2.81", "Se 1.08 4.39 -2.77", "Se -4.45 1.23 -2.80", "Se 4.72 -1.93 -2.79"]}}, "states_in_HSE06+D3(BJ)": {"flat": {"moment_of_the_cell_muB": 1.0, "work_function_eV": 3.79}, "heaped": {"moment_of_the_cell_muB": 0.0, "work_function_eV": 3.92}, "clean slab": {"band_edges_from_the_vacuum_on_a_3x3_mesh_through_Gamma_eV": [-6.08, -4.12]}, "D3's_part_of_heaped_less_flat_which_can_jump_with_coordination_eV": 0.17}, "lone_adatom": {"binding_against_the_free_atom_eV": {"r²SCAN+rVV10": 1.82, "PBEsol": 1.89, "rev-vdW-DF2": 1.82, "HSE06+D3(BJ)": 1.83}, "in_r²SCAN+rVV10": {"each_atom's_nearest_in_the_slab_ang": ["Se 2.99, Se 2.99, Se 2.99"], "heights_over_the_clean_slab's_highest_atom_but_H_ang": [2.12], "largest_move_of_a_slab_atom_but_H_ang": 0.03, "bader_charge_e": 0.62, "atoms'_Hirshfeld_moments_muB": [0.0], "moment_of_the_cell_muB": 0.0, "work_function_eV": 4.11}}, "free_atom's_unpaired_electrons": {"r²SCAN+rVV10": 1.0, "PBEsol": 1.0, "rev-vdW-DF2": 1.0, "HSE06+D3(BJ)": 1.0, "r²SCAN+rVV10 in VASP": 1.0}, "clean_slab_in_r²SCAN+rVV10": {"band_edges_from_the_vacuum_on_a_3x3_mesh_through_Gamma_eV": [-5.95, -4.36]}, "other_runs": "Those of the lone adatom, the clean slab and the other references are in this pair's record of two atoms, and each smaller cluster's in its own.", "notes_on_the_results": {"doubts": ["The program questioned the state or energy of the lone adatom in HSE06+D3(BJ) (dispersion_reference_change), the flat cluster in HSE06+D3(BJ) (excitonic_instability) and the heaped cluster in HSE06+D3(BJ) (dispersion_reference_change)."]}, "run_times": ["relaxations with a learned potential, and not DFT, 5 runs (54 atoms): 1 to 19 s each on one shared H100.", "search for a cluster's structures on the learned potential PET-MAD-S v1.6.0 (54 atoms): 176 s on 8 vCPUs (Intel Xeon).", "search for a cluster's structures on the learned potential PET-OMat-S v1.0.0 (54 atoms): 176 s on 8 vCPUs (AMD EPYC).", "r²SCAN+rVV10 points of a first look at a cluster, in our DFT code, 10 runs (54 atoms): 12 to 16 s each on one H100.", "r²SCAN+rVV10 points of a first look at a cluster (first steps chosen on PET-MAD-S v1.6.0, corrected to them), in our DFT code, 7 runs (54 atoms): 19 to 36 s each on one H100.", "r²SCAN+rVV10 points of a first look at a cluster (first steps chosen on PET-OMat-S v1.0.0, corrected to them), in our DFT code, 4 runs (54 atoms): 18 to 20 s each on one H100.", "r²SCAN+rVV10 points that relax a cluster (first steps chosen on PET-OMat-S v1.0.0, corrected to them), in our DFT code, 2 runs (54 atoms): 18 to 27 s each on one H100.", "r²SCAN+rVV10 points that relax a cluster (first steps chosen on PET-MAD-S v1.6.0, corrected to them), in our DFT code, 2 runs (54 atoms): 19 to 21 s each on one H100.", "r²SCAN+rVV10 points that relax a cluster, in our DFT code, 4 runs (54 atoms): 12 to 21 s each on one H100.", "r²SCAN+rVV10 points that relax a cluster, with the search for lower states, in our DFT code, 3 runs (54 atoms): 43 to 54 s each on one H100.", "r²SCAN+rVV10 points that relax a cluster, with the search for lower states (first steps chosen on PET-MAD-S v1.6.0, corrected to them), in our DFT code (54 atoms): 63 s on one H100.", "PBEsol points that relax a cluster, with the search for lower states, in our DFT code, 2 runs (54 atoms): 16 to 27 s each on one H100.", "rev-vdW-DF2 points that relax a cluster, with the search for lower states, in our DFT code, 2 runs (54 atoms): 20 to 25 s each on one H100.", "HSE06+D3(BJ) single point of a cluster on its slab, with the search for lower states, in our DFT code, 2 runs (54 atoms): 52 to 60 s each on one H100.", "r²SCAN+rVV10 single points of a cluster lifted off its slab, with the search for lower states, in our DFT code, 2 runs (6 atoms): 18 s each on one H100."]}